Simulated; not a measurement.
{"material": "amorphous Si₃₉Mg₃₇Sr₂₄ oxynitride with 21% N", "family": "silicate, aluminate and oxynitride glasses", "design": {"Al": 0, "Mg": 37, "Sr": 24, "La": 0, "Y": 0, "Sc": 0, "Ta": 0, "Ti": 0, "nitrogen": 21}, "nominal_atomic_percent": {"Si": 17.27, "Mg": 16.39, "Sr": 10.63, "O": 44.01, "N": 11.7}, "method": "One small cell of this glass, which a learned potential quenched from the melt. r²SCAN in the DFT code relaxed the atoms without spin, in a cell whose volume the potential had set, and HSE06 was run on the result. A gap lies between a cell's highest filled and lowest empty levels at Γ, so tail and defect states count. The formation energy is from the elements' crystals and O₂ and N₂ molecules, with no correction. The quench is many orders of magnitude faster than any real melt's, and the glass has no hydrogen or pores, so a deposited film may be denser or lighter. This composition may crystallise, unmix or lose nitrogen when it is really melted.", "check_against_measurements": "None of these values has been checked against measurements.", "atoms_in_the_cell": {"Mg": 14, "N": 10, "O": 36, "Si": 14, "Sr": 9}, "shows_crystalline_order": false, "formation_energy_ev_per_atom": -2.564, "r2scan_gap_ev": 2.6, "hse06_gap_ev": 3.452, "relaxation": {"converged": true, "steps": 5, "energy_change_ev": -0.098, "largest_force_left_ev_per_angstrom": 0.055}, "structure_from_the_learned_potential": {"cubic_cell_side_angstrom": 10.352, "positions_angstrom": {"Mg": [[8.542, 3.097, 8.911], [5.976, 10.303, 5.926], [8.049, 3.546, 2.533], [8.138, 0.133, 8.318], [6.256, 7.573, 7.855], [6.873, 1.328, 0.628], [1.383, 4.723, 8.516], [3.078, 0.277, 1.209], [7.079, 10.2, 3.129], [5.237, 9.856, 9.007], [10.095, 0.739, 0.177], [10.32, 1.277, 2.857], [9.172, 7.23, 9.863], [2.143, 2.72, 0.625]], "N": [[5.247, 0.821, 3.419], [0.941, 3.566, 6.86], [1.758, 0.94, 7.256], [9.314, 9.344, 9.739], [9.239, 1.366, 6.892], [4.797, 8.907, 4.934], [8.604, 0.38, 1.744], [4.692, 3.63, 3.853], [6.786, 1.985, 9.062], [6.454, 9.65, 0.38]], "O": [[2.957, 2.705, 9.121], [3.246, 0.117, 9.539], [8.674, 3.802, 0.407], [3.833, 2.194, 1.533], [5.233, 6.441, 9.619], [10.333, 6.212, 8.534], [9.241, 6.376, 6.042], [4.528, 1.199, 7.55], [0.465, 0.523, 4.621], [6.16, 6.889, 6.022], [1.481, 8.875, 6.065], [10.216, 3.522, 2.413], [7.796, 0.197, 4.908], [7.058, 8.181, 3.66], [10.079, 7.312, 3.307], [5.229, 3.724, 7.436], [4.239, 8.222, 8.101], [3.035, 0.509, 4.881], [9.897, 5.99, 1.164], [2.928, 5.947, 8.211], [6.625, 9.528, 7.585], [10.298, 2.064, 9.091], [5.063, 6.399, 3.793], [2.63, 5.44, 4.172], [7.942, 6.879, 8.416], [2.844, 7.642, 10.293], [6.641, 1.92, 6.252], [8.039, 5.503, 2.986], [1.262, 1.077, 1.317], [6.353, 2.778, 1.856], [3.353, 9.266, 2.608], [8.351, 4.44, 7.553], [8.207, 7.762, 1.297], [8.434, 2.821, 4.496], [3.875, 5.375, 1.765], [1.123, 4.288, 0.159]], "Si": [[5.86, 7.637, 4.616], [5.879, 2.279, 7.694], [1.639, 0.107, 5.668], [3.781, 6.998, 9.127], [8.929, 6.697, 2.383], [4.985, 2.368, 2.736], [0.348, 2.105, 7.449], [8.991, 5.935, 7.575], [4.043, 5.101, 3.357], [8.212, 1.622, 5.597], [8.132, 9.41, 0.679], [4.088, 10.023, 3.877], [3.046, 1.268, 8.396], [10.092, 4.331, 0.978]], "Sr": [[4.99, 4.056, 10.1], [9.369, 8.629, 5.16], [6.769, 4.585, 5.535], [1.367, 8.774, 8.583], [3.248, 3.145, 5.928], [5.531, 7.502, 1.461], [0.041, 4.666, 4.768], [1.945, 6.994, 2.055], [3.23, 7.149, 5.991]]}}, "structure_relaxed_by_dft": {"cubic_cell_side_angstrom": 10.352, "positions_angstrom": {"Mg": [[8.531, 3.113, 8.916], [5.98, 10.303, 5.935], [8.064, 3.521, 2.518], [8.146, 0.136, 8.307], [6.261, 7.572, 7.839], [6.846, 1.329, 0.622], [1.381, 4.723, 8.519], [3.089, 0.273, 1.22], [7.091, 10.209, 3.134], [5.249, 9.852, 8.987], [10.107, 0.75, 0.181], [10.329, 1.26, 2.854], [9.163, 7.206, 9.866], [2.136, 2.688, 0.598]], "N": [[5.252, 0.812, 3.394], [0.943, 3.568, 6.845], [1.768, 0.938, 7.253], [9.339, 9.34, 9.74], [9.234, 1.359, 6.914], [4.78, 8.909, 4.961], [8.596, 0.413, 1.72], [4.673, 3.639, 3.848], [6.794, 1.977, 9.056], [6.465, 9.639, 0.344]], "O": [[2.966, 2.703, 9.106], [3.26, 0.115, 9.539], [8.705, 3.794, 0.415], [3.841, 2.194, 1.513], [5.214, 6.429, 9.621], [10.319, 6.179, 8.559], [9.279, 6.395, 6.072], [4.546, 1.187, 7.553], [0.474, 0.527, 4.622], [6.154, 6.878, 6.009], [1.456, 8.88, 6.069], [10.226, 3.505, 2.426], [7.798, 0.201, 4.912], [7.037, 8.193, 3.67], [10.052, 7.341, 3.303], [5.22, 3.728, 7.439], [4.237, 8.221, 8.106], [3.025, 0.518, 4.875], [9.927, 5.989, 1.172], [2.906, 5.975, 8.222], [6.644, 9.518, 7.578], [10.32, 2.081, 9.095], [5.036, 6.422, 3.785], [2.62, 5.462, 4.179], [7.927, 6.857, 8.423], [2.862, 7.661, 10.307], [6.65, 1.93, 6.254], [8.045, 5.481, 2.966], [1.275, 1.057, 1.322], [6.345, 2.788, 1.848], [3.349, 9.265, 2.616], [8.363, 4.431, 7.522], [8.194, 7.75, 1.29], [8.438, 2.815, 4.502], [3.853, 5.399, 1.766], [1.142, 4.277, 0.169]], "Si": [[5.84, 7.641, 4.617], [5.893, 2.291, 7.697], [1.638, 0.102, 5.667], [3.777, 7.01, 9.13], [8.926, 6.69, 2.373], [4.981, 2.374, 2.734], [0.348, 2.115, 7.451], [8.983, 5.927, 7.588], [4.023, 5.115, 3.353], [8.226, 1.618, 5.603], [8.136, 9.428, 0.666], [4.093, 10.022, 3.883], [3.064, 1.262, 8.396], [10.118, 4.322, 0.995]], "Sr": [[4.986, 4.055, 10.102], [9.341, 8.639, 5.178], [6.765, 4.572, 5.533], [1.359, 8.806, 8.599], [3.247, 3.07, 5.911], [5.524, 7.518, 1.447], [0.037, 4.657, 4.799], [1.921, 7.024, 2.069], [3.204, 7.154, 6.001]]}}, "run_times": ["a learned potential's quench at 7 K/ps in LAMMPS, 4 melts to a run, 4 runs (395 to 404 atoms): 3,523 to 4,162 s each on 4 vCPUs (AMD EPYC).", "a learned potential's quench of 6 small cells in LAMMPS (81 atoms): 258 s on 4 vCPUs (AMD EPYC).", "r²SCAN relaxation, 6 runs (77 to 83 atoms): 19 to 67 s each on 16 vCPUs (AMD EPYC, Intel Xeon).", "r²SCAN single point, 6 runs (77 to 83 atoms): 6 to 13 s each on 16 vCPUs (AMD EPYC, Intel Xeon).", "HSE06 single point, 6 runs (77 to 83 atoms): 12 to 24 s each on 16 vCPUs (AMD EPYC)."]}